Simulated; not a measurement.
{"material": "I-43m Pd₁₆S₇(110) on P2₁/m ZrSe₃(001)", "family": "metals on semiconductors and insulators", "design": {"substrate": "ZrSe3", "film": "Pd16S7", "fit": 1}, "method": "One abrupt interface between two stoichiometric slabs in vacuum, at 0 K, with the film strained to the substrate. Indices are on the axes of each space group's standard setting. Each crystal was relaxed beforehand in r²SCAN+rVV10 in VASP. The learned potential PET-MAD ranked its faces and endings, and with D3 chose the arrangement, and but for magnetic metals and some other magnets set the film's thinning and inner displacements and each slab's far face, which DFT holds as they are. r²SCAN+rVV10 in our DFT code (PAW, 480 eV, dipole correction) relaxed up to 6 Å on each side of the interface, and the same atoms of each slab alone, for up to three pairs of endings. The values are those of the pair with the highest work of separation less the cost of its two cuts, which is the potential's less what the bare slabs gain in DFT. Band edges are those of the unstrained bulk crystals in HSE06, plus any spin–orbit shift from r²SCAN in VASP, lined up by the atoms' potentials in each slab's middle, and followed to the interface along any field there.", "check_against_measurements": {"summary": "The barriers were compared with published measurements on 249 pairs, whatever face was measured and with a pair's two barriers related by its measured gap, and were 0.45 eV off for electrons and 0.53 for holes (root mean square), with the largest misses on wide gaps. Their differences between two substrates under one metal beat predicting none, though for electrons only narrowly without the gaps of over 5 eV, but those between two metals on one substrate didn't: they were 0.44 eV off against 0.38, though 70% of those measured at 0.2 eV or more had the right sign. The works were compared with those of 62 pairs, mostly from liquid drops on ceramics or glass and then raised by 28% (the median by which the solid metals' calculated surface energies exceed their liquids' measured surface tensions), and were 0.76 J/m² too high on average, most of all on nitrides, SiC and diamond, and their differences were worse than predicting none (1.04 against 0.54 J/m²). The dipole is unchecked. Where two metals' barriers were calculated to differ by 0.65 eV or more, the measured difference was typically a third of that, so a ranking of metals is the calculation's, and may not hold in real contacts. The 25 electron barriers that were calculated at 0.6 eV or less, with 1.5 eV or more for holes, were 0.5 eV too low on average. About a fifth of the library was added after this comparison: most of its magnets, ordered alloys and semimetals, every crystal of over 24 atoms, and those with Pr, Nd or a noble gas. Eleven electron barriers with those metals, seven of them Cr's, were then 0.77 eV off, or 0.43 without Cr on BN, which was 2.2 eV too low. Three more were stopped unfinished.", "properties": {"electron barrier": {"bar": "missed, with an error in a change of substrate of 0.63 eV, against a bar of 0.40 and 1.31 for predicting no change", "least_change_taken_as_resolved": "0.65 eV"}, "hole barrier": {"bar": "missed, with an error in a change of substrate of 0.80 eV, against a bar of 0.40 and 1.71 for predicting no change", "least_change_taken_as_resolved": "0.8 eV"}}, "failed": {"a barrier's change between two metals on one substrate": "an error of 0.44 eV, against a bar of 0.40 and 0.38 for predicting no change", "work of separation": "an error in a change of 1.04 J/m², against a bar of 0.45 and 0.54 for predicting no change"}}, "known_limit": "Against measurements of liquid metals on crystals with a gap, this method's works of separation did worse than predicting no change. They are those of ideal, clean faces, and can be many times the measured ones, above all on diamond, SiC and nitrides.", "warnings": ["Nothing tests how far the two crystals would react in time, or whether this interface could be grown. Other faces, endings or oxygen contents can give very different values."], "caution": "Some of these results are doubtful; see the notes after them.", "substrate": {"formula": "ZrSe3", "space_group": "P2_1/m", "lattice_lengths_A": [5.418, 3.761, 9.544], "face": "(001)", "cells_in_the_ending": 1, "outer_planes_before_relaxing": "Se₂, Zr at 1.7 Å, Se at 2.6 Å", "on_the_relaxed_bare_face": "each element's outermost atom lies at a depth of 0.0 Å for Se and 1.6 Å for Zr", "hse06_gap_eV": 0.95, "r2scan_rvv10_gap_without_spin_orbit_coupling_eV": 0.56, "spin_orbit_coupling_included": true, "bare_ionisation_energy_eV": 5.7, "bare_electron_affinity_eV": 4.75}, "film": {"formula": "Pd16S7", "space_group": "I-43m", "lattice_lengths_A": [8.956, 8.956, 8.956], "face": "(110)", "cells_in_the_ending": 1, "outer_planes_before_relaxing": "Pd₃, PdS at 0.6 Å, Pd₂ at 1.1 Å, S₂ at 1.7 Å", "on_the_relaxed_bare_face": "each element's outermost atom lies at a depth of 0.0 Å for Pd and 0.1 Å for S", "note": "The lattice lengths are the unstrained crystal's, and the bare levels the strained film's.", "bare_work_function_eV": 4.91}, "fit": "2 cells of Pd₁₆S₇(110) on 6 of ZrSe₃(001), with [001] along [1-20], in 122.3 Å² and 236 atoms; the film is strained by +4.8% and +2.9% in the plane and −3.8% along its normal", "values": {"electron_barrier_eV": 0.3, "hole_barrier_eV": 0.65, "work_of_separation_J_per_m2": 1.21, "shortest_distance_across_A": 2.41, "interface_dipole_eV": -0.14}, "standard_errors": {"electron_barrier_eV": 0.2, "hole_barrier_eV": 0.2, "interface_dipole_eV": 0.2}, "definitions": {"electron_barrier_eV": "The substrate's conduction edge less the Fermi level.", "hole_barrier_eV": "The Fermi level less the substrate's valence edge.", "work_of_separation_J_per_m2": "The energy to part the interface into two relaxed slabs, with the film still strained.", "shortest_distance_across_A": "The shortest distance between an atom of the substrate and one of the film.", "interface_dipole_eV": "How far joining raises the film's levels against the substrate's, from where a common vacuum level puts them.", "standard_errors": "Rough allowances for tied endings, a field in a slab, charge in r²SCAN's bands or a semimetal's gap on the k-mesh. They aren't statistical, and leave out the method's own error."}, "search": ["the learned potential PET-MAD, with D3's dispersion, relaxed 32 placings of 2 pairs of endings, and has a work of separation of 1.36 J/m² for this one", "ZrSe₃ ends, before relaxing and in one cell of its face, in Se₂, Zr at 1.7 Å, Se at 2.6 Å", "Pd₁₆S₇ ends, before relaxing and in one cell of its face, in Pd₃, PdS at 0.6 Å, Pd₂ at 1.1 Å, S₂ at 1.7 Å"], "other_endings": ["in the same DFT with Pd₁₆S₇ ending in Pd₄S₃, Pd₃ at 1.5 Å, PdS at 2.1 Å, Pd₂ at 2.6 Å, which ranks 0.73 J/m² behind: electron barrier 0.44 eV, hole barrier 0.51 eV, dipole +0.22 eV and work of separation 0.48 J/m², with a bare work function of 5.41 eV for Pd₁₆S₇ and Pd–Se nearest across (its joined cell's furthest atom, of Pd, moved 1.91 Å; less sure, for a rearranged joined cell and a rearranged bare slab)"], "bonding": "shortest distance across 2.41 Å (Pd–Se, the film's atom first); contacts within 1.17 times their covalent radii and 0.7 Å of both atoms' shortest: Pd–Se 10.6 per nm² at 2.41–2.59 Å", "structure": {"cell_A": [[7.522, 5.418, 0.0], [-7.522, 10.835, 0.0], [0.0, 0.0, 51.2]], "symbols": "Se Se Zr Se Se Zr Se Se Se Se Zr Se Se Zr Se Se Se Se Zr Se Se Zr Se Se Se Se Zr Se Se Zr Se Se Se Se Zr Se Se Zr Se Se Se Se Zr Se Se Zr Se Se Se Se Zr Se Se Zr Se Se Se Se Zr Se Se Zr Se Se Se Se Zr Se Se Zr Se Se Se Se Zr Se Se Zr Se Se Se Se Zr Se Se Zr Se Se Se Se Zr Se Se Zr Se Se Se Se Zr Se Se Zr Se Se Se Se Zr Se Se Zr Se Se Se Se Zr Se Se Zr Se Se Se Se Zr Se Se Zr Se Se Se Se Zr Se Se Zr Se Se Se Se Zr Se Se Zr Se Se Pd Pd Pd Pd S S S Pd Pd Pd S Pd Pd Pd S S Pd Pd Pd S Pd Pd Pd Pd Pd Pd Pd S S S Pd Pd Pd S Pd Pd Pd S S Pd Pd Pd S Pd Pd Pd Pd Pd Pd Pd S S S Pd Pd Pd S Pd Pd Pd S S Pd Pd Pd S Pd Pd Pd Pd Pd Pd Pd S S S Pd Pd Pd S Pd Pd Pd S S Pd Pd Pd S Pd Pd Pd", "substrate_atoms": 144, "positions_from_the_learned_potential_A": [[-2.82, 10.65, 6.64], [-2.83, 7.57, 6.67], [-0.94, 6.4, 8.29], [-0.94, 9.11, 9.28], [-2.82, 6.4, 10.27], [-2.82, 9.11, 11.26], [-0.94, 7.91, 12.86], [-0.94, 10.26, 12.92], [-2.82, 6.47, 16.1], [-2.82, 8.83, 16.16], [-0.94, 7.63, 17.76], [-0.94, 10.34, 18.73], [-2.82, 7.63, 19.75], [-2.82, 10.34, 20.72], [-0.94, 9.14, 22.33], [-0.94, 6.08, 22.38], [-2.82, 7.71, 25.56], [-2.82, 10.06, 25.62], [-0.94, 8.86, 27.23], [-0.95, 6.14, 28.23], [-2.82, 8.86, 29.2], [-2.8, 6.12, 30.25], [-0.96, 10.33, 31.8], [-0.89, 7.5, 31.66], [4.7, 5.23, 6.64], [-2.83, 12.99, 6.67], [-0.94, 11.81, 8.29], [-0.94, 14.52, 9.28], [-2.82, 11.81, 10.27], [4.7, 3.69, 11.26], [-0.94, 13.33, 12.86], [6.58, 4.84, 12.92], [-2.82, 11.89, 16.1], [4.7, 3.41, 16.16], [-0.94, 13.05, 17.76], [6.58, 4.92, 18.73], [-2.82, 13.04, 19.75], [4.7, 4.92, 20.72], [-0.94, 14.56, 22.33], [-0.94, 11.5, 22.38], [-2.82, 13.13, 25.56], [4.7, 4.64, 25.62], [-0.94, 14.28, 27.23], [-0.9, 11.58, 28.23], [4.7, 3.45, 29.21], [-2.78, 11.59, 30.18], [-0.84, 15.62, 31.65], [-0.91, 12.89, 31.82], [0.94, 5.23, 6.64], [0.93, 2.16, 6.67], [-4.7, 11.81, 8.29], [2.82, 3.69, 9.28], [0.94, 0.98, 10.27], [0.94, 3.69, 11.26], [2.82, 2.49, 12.86], [2.82, 4.84, 12.92], [0.94, 1.06, 16.1], [0.94, 3.41, 16.16], [2.82, 2.21, 17.76], [2.82, 4.92, 18.73], [0.94, 2.21, 19.75], [0.94, 4.92, 20.72], [2.82, 3.72, 22.33], [-4.7, 11.5, 22.38], [0.94, 2.29, 25.56], [0.94, 4.64, 25.62], [2.82, 3.45, 27.23], [-4.68, 11.57, 28.21], [0.95, 3.45, 29.19], [0.9, 0.78, 30.15], [2.75, 4.82, 31.88], [-4.73, 12.76, 31.76], [0.94, 10.65, 6.64], [0.93, 7.57, 6.67], [2.82, 6.4, 8.29], [2.82, 9.11, 9.28], [0.94, 6.4, 10.27], [0.94, 9.11, 11.26], [2.82, 7.91, 12.86], [2.82, 10.26, 12.92], [0.94, 6.47, 16.1], [0.94, 8.83, 16.16], [2.82, 7.63, 17.76], [2.82, 10.34, 18.73], [0.94, 7.63, 19.75], [0.94, 10.34, 20.72], [2.82, 9.14, 22.33], [2.82, 6.08, 22.38], [0.94, 7.71, 25.56], [0.94, 10.06, 25.62], [2.82, 8.86, 27.23], [2.85, 6.15, 28.27], [0.93, 8.86, 29.18], [0.93, 6.12, 30.2], [2.83, 10.14, 31.73], [2.73, 7.58, 31.65], [-6.58, 10.65, 6.64], [0.93, 12.99, 6.67], [2.82, 11.81, 8.29], [-4.7, 9.11, 9.28], [0.94, 11.81, 10.27], [0.94, 14.52, 11.26], [-4.7, 7.91, 12.86], [-4.7, 10.26, 12.92], [0.94, 11.89, 16.1], [0.94, 14.25, 16.16], [-4.7, 7.63, 17.76], [-4.7, 10.34, 18.73], [0.94, 13.04, 19.75], [-6.58, 10.34, 20.72], [-4.7, 9.14, 22.33], [2.82, 11.5, 22.38], [0.94, 13.13, 25.56], [-6.58, 10.06, 25.62], [-4.7, 8.86, 27.23], [2.84, 11.57, 28.26], [0.95, 14.27, 29.18], [0.96, 11.56, 30.26], [-4.73, 10.36, 31.68], [-4.69, 7.43, 31.86], [-2.82, 5.23, 6.64], [4.69, 7.57, 6.67], [6.58, 6.4, 8.29], [-0.94, 3.69, 9.28], [4.7, 6.4, 10.27], [4.7, 9.11, 11.26], [-0.94, 2.49, 12.86], [-0.94, 4.84, 12.92], [4.7, 6.47, 16.1], [4.7, 8.83, 16.16], [-0.94, 2.21, 17.76], [-0.94, 4.92, 18.73], [4.7, 7.63, 19.75], [-2.82, 4.92, 20.72], [-0.94, 3.72, 22.33], [6.58, 6.08, 22.38], [4.7, 7.71, 25.56], [-2.82, 4.64, 25.62], [-0.94, 3.45, 27.23], [6.52, 6.17, 28.23], [4.72, 8.86, 29.21], [4.71, 6.17, 30.32], [-0.91, 4.74, 31.8], [-0.91, 2.12, 31.82], [-5.63, 11.35, 43.26], [-4.05, 9.05, 43.12], [-2.95, 6.05, 44.37], [-0.51, 2.58, 44.38], [-1.0, 4.83, 44.56], [2.64, 4.65, 44.4], [0.01, 8.45, 44.52], [0.89, 6.24, 44.25], [-1.51, 7.86, 42.92], [1.65, 3.27, 42.87], [4.06, 8.5, 42.44], [-0.63, 5.05, 42.26], [-3.33, 5.29, 41.82], [-1.36, 2.39, 41.84], [0.78, 1.78, 41.37], [-3.16, 7.51, 41.38], [2.15, 5.17, 40.82], [0.42, 7.68, 40.83], [3.32, 7.92, 40.34], [-0.02, 5.51, 40.13], [-2.07, 8.75, 39.84], [2.3, 2.46, 39.83], [-2.04, 4.05, 39.69], [-1.18, 6.63, 38.29], [0.65, 4.01, 38.29], [0.71, 0.58, 38.29], [-4.28, 7.8, 38.32], [2.5, 7.26, 38.35], [-1.03, 2.14, 38.35], [-3.48, 5.59, 38.36], [-1.87, 3.94, 36.82], [2.42, 2.32, 36.82], [-2.02, 8.85, 36.81], [-0.09, 5.51, 36.42], [3.36, 7.86, 36.38], [0.59, 7.62, 35.71], [2.05, 5.03, 35.85], [-3.26, 7.59, 35.38], [1.01, 1.68, 35.18], [-1.07, 2.38, 34.7], [-3.22, 5.37, 34.85], [-0.5, 5.11, 34.25], [4.32, 8.5, 34.43], [1.84, 3.22, 33.72], [-1.52, 7.74, 33.98], [3.39, 6.43, 33.66], [1.9, 8.64, 43.26], [3.48, 6.34, 43.12], [4.57, 3.35, 44.37], [-0.51, 10.7, 44.38], [-1.0, 12.95, 44.56], [-4.88, 7.36, 44.4], [0.01, 0.32, 44.52], [0.89, 14.37, 44.25], [6.01, 5.15, 42.92], [1.65, 11.4, 42.87], [-3.46, 11.21, 42.44], [-0.63, 13.17, 42.26], [-3.33, 13.42, 41.82], [-1.36, 10.52, 41.84], [0.78, 9.91, 41.37], [4.36, 4.8, 41.38], [-5.37, 7.88, 40.82], [-7.1, 10.39, 40.83], [-4.2, 10.63, 40.34], [-0.02, 13.64, 40.13], [5.46, 6.04, 39.84], [2.3, 10.58, 39.83], [-2.04, 12.18, 39.69], [-1.18, 14.76, 38.29], [0.64, 12.12, 38.29], [0.72, 8.7, 38.29], [3.25, 5.1, 38.33], [-5.06, 9.95, 38.38], [-1.02, 10.26, 38.36], [-3.48, 13.73, 38.37], [-1.88, 12.06, 36.83], [2.42, 10.44, 36.8], [5.51, 6.15, 36.8], [-0.1, 13.64, 36.42], [-4.18, 10.56, 36.41], [-6.95, 10.32, 35.7], [2.03, 13.12, 35.85], [4.28, 4.87, 35.37], [1.04, 9.81, 35.13], [-1.07, 10.49, 34.71], [-3.22, 13.48, 34.84], [-0.51, 13.21, 34.27], [-3.19, 11.19, 34.49], [1.87, 11.36, 33.63], [5.98, 5.05, 33.94], [-4.16, 9.14, 33.75]], "relaxed_positions_A": [[-2.82, 10.65, 6.64], [-2.83, 7.57, 6.67], [-0.94, 6.4, 8.29], [-0.94, 9.11, 9.28], [-2.82, 6.4, 10.27], [-2.82, 9.11, 11.26], [-0.94, 7.91, 12.86], [-0.94, 10.26, 12.92], [-2.82, 6.47, 16.1], [-2.82, 8.83, 16.16], [-0.94, 7.63, 17.76], [-0.94, 10.34, 18.73], [-2.82, 7.63, 19.75], [-2.82, 10.34, 20.72], [-0.94, 9.14, 22.33], [-0.94, 6.08, 22.38], [-2.82, 7.71, 25.56], [-2.82, 10.06, 25.62], [-0.94, 8.86, 27.23], [-0.96, 6.14, 28.22], [-2.83, 8.85, 29.21], [-2.83, 6.12, 30.23], [-0.98, 10.29, 31.75], [-0.93, 7.44, 31.71], [4.7, 5.23, 6.64], [-2.83, 12.99, 6.67], [-0.94, 11.81, 8.29], [-0.94, 14.52, 9.28], [-2.82, 11.81, 10.27], [4.7, 3.69, 11.26], [-0.94, 13.33, 12.86], [6.58, 4.84, 12.92], [-2.82, 11.89, 16.1], [4.7, 3.41, 16.16], [-0.94, 13.05, 17.76], [6.58, 4.92, 18.73], [-2.82, 13.04, 19.75], [4.7, 4.92, 20.72], [-0.94, 14.56, 22.33], [-0.94, 11.5, 22.38], [-2.82, 13.13, 25.56], [4.7, 4.64, 25.62], [-0.94, 14.28, 27.23], [-0.93, 11.57, 28.22], [4.68, 3.43, 29.21], [-2.81, 11.57, 30.19], [-0.94, 15.48, 31.61], [-0.94, 12.85, 31.85], [0.94, 5.23, 6.64], [0.93, 2.16, 6.67], [-4.7, 11.81, 8.29], [2.82, 3.69, 9.28], [0.94, 0.98, 10.27], [0.94, 3.69, 11.26], [2.82, 2.49, 12.86], [2.82, 4.84, 12.92], [0.94, 1.06, 16.1], [0.94, 3.41, 16.16], [2.82, 2.21, 17.76], [2.82, 4.92, 18.73], [0.94, 2.21, 19.75], [0.94, 4.92, 20.72], [2.82, 3.72, 22.33], [-4.7, 11.5, 22.38], [0.94, 2.29, 25.56], [0.94, 4.64, 25.62], [2.82, 3.45, 27.23], [-4.72, 11.56, 28.21], [0.93, 3.43, 29.21], [0.85, 0.72, 30.16], [2.73, 4.81, 31.91], [-4.76, 12.73, 31.8], [0.94, 10.65, 6.64], [0.93, 7.57, 6.67], [2.82, 6.4, 8.29], [2.82, 9.11, 9.28], [0.94, 6.4, 10.27], [0.94, 9.11, 11.26], [2.82, 7.91, 12.86], [2.82, 10.26, 12.92], [0.94, 6.47, 16.1], [0.94, 8.83, 16.16], [2.82, 7.63, 17.76], [2.82, 10.34, 18.73], [0.94, 7.63, 19.75], [0.94, 10.34, 20.72], [2.82, 9.14, 22.33], [2.82, 6.08, 22.38], [0.94, 7.71, 25.56], [0.94, 10.06, 25.62], [2.82, 8.86, 27.23], [2.84, 6.14, 28.23], [0.92, 8.86, 29.18], [0.93, 6.12, 30.18], [2.8, 10.19, 31.74], [2.72, 7.59, 31.59], [-6.58, 10.65, 6.64], [0.93, 12.99, 6.67], [2.82, 11.81, 8.29], [-4.7, 9.11, 9.28], [0.94, 11.81, 10.27], [0.94, 14.52, 11.26], [-4.7, 7.91, 12.86], [-4.7, 10.26, 12.92], [0.94, 11.89, 16.1], [0.94, 14.25, 16.16], [-4.7, 7.63, 17.76], [-4.7, 10.34, 18.73], [0.94, 13.04, 19.75], [-6.58, 10.34, 20.72], [-4.7, 9.14, 22.33], [2.82, 11.5, 22.38], [0.94, 13.13, 25.56], [-6.58, 10.06, 25.62], [-4.7, 8.86, 27.23], [2.81, 11.57, 28.24], [0.94, 14.25, 29.19], [0.93, 11.56, 30.26], [-4.78, 10.33, 31.72], [-4.66, 7.43, 31.87], [-2.82, 5.23, 6.64], [4.69, 7.57, 6.67], [6.58, 6.4, 8.29], [-0.94, 3.69, 9.28], [4.7, 6.4, 10.27], [4.7, 9.11, 11.26], [-0.94, 2.49, 12.86], [-0.94, 4.84, 12.92], [4.7, 6.47, 16.1], [4.7, 8.83, 16.16], [-0.94, 2.21, 17.76], [-0.94, 4.92, 18.73], [4.7, 7.63, 19.75], [-2.82, 4.92, 20.72], [-0.94, 3.72, 22.33], [6.58, 6.08, 22.38], [4.7, 7.71, 25.56], [-2.82, 4.64, 25.62], [-0.94, 3.45, 27.23], [6.52, 6.15, 28.2], [4.72, 8.85, 29.22], [4.7, 6.14, 30.3], [-0.92, 4.87, 31.86], [-0.92, 2.05, 31.82], [-5.48, 11.33, 43.33], [-3.9, 9.03, 43.19], [-2.81, 6.03, 44.44], [-0.37, 2.55, 44.45], [-0.86, 4.8, 44.63], [2.78, 4.63, 44.47], [0.15, 8.42, 44.59], [1.03, 6.22, 44.32], [-1.37, 7.84, 42.99], [1.79, 3.25, 42.94], [4.2, 8.48, 42.51], [-0.49, 5.03, 42.33], [-3.19, 5.27, 41.89], [-1.21, 2.37, 41.91], [0.92, 1.76, 41.44], [-3.02, 7.48, 41.45], [2.3, 5.15, 40.89], [0.57, 7.66, 40.9], [3.46, 7.89, 40.41], [0.12, 5.49, 40.2], [-1.92, 8.73, 39.91], [2.44, 2.43, 39.9], [-1.9, 4.03, 39.76], [-0.96, 6.63, 38.34], [0.76, 4.07, 38.37], [0.84, 0.6, 38.38], [-4.14, 7.84, 38.4], [2.69, 7.29, 38.4], [-0.96, 2.09, 38.4], [-3.36, 5.63, 38.42], [-1.86, 4.28, 36.96], [2.56, 2.38, 36.89], [-1.95, 8.86, 36.88], [0.19, 5.54, 36.45], [3.49, 7.92, 36.41], [0.72, 7.71, 35.82], [2.37, 5.04, 35.87], [-3.15, 7.64, 35.39], [1.02, 1.84, 35.33], [-1.05, 2.65, 34.98], [-3.16, 5.44, 34.85], [-0.36, 5.2, 34.3], [4.35, 8.59, 34.42], [1.89, 3.27, 33.76], [-1.34, 7.85, 34.09], [3.4, 6.46, 33.61], [2.04, 8.62, 43.33], [3.62, 6.32, 43.19], [4.71, 3.32, 44.44], [-0.37, 10.68, 44.45], [-0.86, 12.93, 44.63], [-4.74, 7.34, 44.47], [0.15, 0.3, 44.59], [1.03, 14.35, 44.32], [6.16, 5.13, 42.99], [1.79, 11.38, 42.94], [-3.32, 11.19, 42.51], [-0.49, 13.15, 42.33], [-3.19, 13.39, 41.89], [-1.21, 10.5, 41.91], [0.92, 9.88, 41.44], [4.51, 4.77, 41.45], [-5.23, 7.86, 40.89], [-6.96, 10.37, 40.9], [-4.06, 10.6, 40.41], [0.12, 13.62, 40.2], [5.6, 6.02, 39.91], [2.44, 10.56, 39.9], [-1.9, 12.15, 39.76], [-1.03, 14.74, 38.33], [0.72, 12.17, 38.37], [0.9, 8.72, 38.39], [3.43, 5.13, 38.39], [-4.91, 9.99, 38.44], [-0.9, 10.22, 38.43], [-3.34, 13.74, 38.44], [-1.86, 12.23, 36.91], [2.52, 10.51, 36.89], [5.58, 6.15, 36.8], [-0.0, 13.7, 36.42], [-4.12, 10.6, 36.45], [-6.98, 10.45, 35.75], [2.17, 13.17, 35.96], [4.58, 4.91, 35.13], [1.06, 9.93, 35.26], [-1.07, 10.57, 34.87], [-3.13, 13.49, 34.81], [-0.44, 13.19, 34.29], [-3.19, 11.22, 34.49], [1.89, 11.42, 33.71], [6.22, 5.82, 33.68], [-4.08, 9.09, 33.77]], "largest_force_eV_per_A": 0.022}, "notes_on_the_results": {"warnings": ["The Fermi level has reached r²SCAN's own conduction band, whose carriers hold it back, so the barriers are less sure. The edges are read just behind the relaxed atoms.", "The joined cell has rearranged, moving an atom of Pd in Pd₁₆S₇ by 1.6 Å, and another search could end elsewhere.", "Alone, the slab of Pd₁₆S₇ has rearranged, moving an atom of Pd by 2.0 Å. Its bare levels are that slab's, and the work is measured against it."]}, "run_times": ["structure search with the learned potential PET-MAD and D3 (236 atoms): 636 s on 16 vCPUs (AMD EPYC).", "r²SCAN+rVV10 potentials and edges of a bulk crystal in our DFT code (8 atoms): 10 s on 16 vCPUs (AMD EPYC).", "HSE06 band edges of a bulk crystal in our DFT code (8 atoms): 9 s on 16 vCPUs (AMD EPYC).", "r²SCAN+rVV10 relaxation of a slab in our DFT code, 5 runs (92 to 236 atoms): 143 to 3,155 s each on 16 vCPUs (Intel Xeon).", "r²SCAN+rVV10 single point of a slab in our DFT code, 2 runs (236 atoms): 588 to 702 s each on 60 vCPUs (Intel Xeon).", "r²SCAN+rVV10 single point of a slab in our DFT code, 3 runs (92 to 144 atoms): 244 to 514 s each on 16 vCPUs (Intel Xeon)."]}